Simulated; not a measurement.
{"material": "Pmn2₁ Ag₃AsS₄(110) on R-3m ScAlCO(01-12)", "family": "junctions of semiconductors and insulators", "design": {"substrate": "ScAlCO", "film": "Ag3AsS4", "fit": 1}, "method": "One abrupt interface between two stoichiometric slabs in vacuum, at 0 K, with the film strained to the substrate. Indices are on the axes of each space group's standard setting. Each crystal was relaxed beforehand in r²SCAN+rVV10 in VASP. The learned potential PET-MAD ranked its faces and endings, and with D3 chose the arrangement, and but for magnetic metals and some other magnets set the film's thinning and inner displacements and each slab's far face, which DFT holds as they are. r²SCAN+rVV10 in our DFT code (PAW, 480 eV, dipole correction) relaxed up to 6 Å on each side of the interface, and the same atoms of each slab alone, for up to three pairs of endings. The values are those of the pair with the highest work of separation less the cost of its two cuts, which is the potential's less what the bare slabs gain in DFT. Band edges are those of the unstrained bulk crystals in HSE06, plus any spin–orbit shift from r²SCAN in VASP, lined up by the atoms' potentials in each slab's middle, and followed to the interface along any field there.", "check_against_measurements": {"summary": "The valence offsets were compared with published measurements on 103 pairs, whatever face was measured, and the conduction offsets on 40, many of them derived from measured gaps. They were 0.91 and 0.93 eV off (root mean square). Half of the valence offsets were within 0.38 eV, but 19 missed by over 1 eV, and the worst by 3.9 eV. Sorted afterwards, those with a face that is said to be made neutral by a partly filled plane, or with a warning of a field, did no better than predicting no change, and those with a gap of over 6 eV were about 1.2 eV off. The work and the dipole are unchecked. About a fifth of the library was added after this comparison: most of its magnets, ordered alloys and semimetals, every crystal of over 24 atoms, and those with Pr, Nd or a noble gas.", "properties": {"valence offset": {"bar": "missed, with a mean error in a change of 0.92 eV, against a bar of 0.35 and 1.76 for predicting no change", "least_change_taken_as_resolved": "0.95 eV"}, "conduction offset": {"bar": "missed, with a mean error in a change of 0.70 eV, against a bar of 0.35 and 1.42 for predicting no change", "least_change_taken_as_resolved": "0.95 eV"}}}, "known_limit": "Our DFT code often warns that a k-mesh, which is shifted off Γ, lacks the crystal's symmetry. For 107 bulk crystals with that warning, the HSE06 gaps were within 0.1 eV of VASP's. Its effect on the slabs is untested.", "warnings": ["Nothing tests how far the two crystals would react in time, or whether this interface could be grown. Other faces, endings or oxygen contents can give very different values."], "caution": "Some of these results are doubtful; see the notes after them.", "substrate": {"formula": "ScAlCO", "space_group": "R-3m", "lattice_lengths_A": [3.268, 3.268, 30.049], "face": "(01-12)", "cells_in_the_ending": 1, "outer_planes_before_relaxing": "Al, O at 0.3 Å, C at 0.8 Å, Sc₂ at 1.5 Å (the cut goes through a plane of Al₂O, and leaves it partly filled, with Al)", "on_the_relaxed_bare_face": "each element's outermost atom lies at a depth of 0.0 Å for Al, 0.1 Å for O, 0.4 Å for C and 1.1 Å for Sc", "hse06_gap_eV": 1.17, "r2scan_rvv10_gap_without_spin_orbit_coupling_eV": 0.6, "spin_orbit_coupling_included": false, "bare_ionisation_energy_eV": 3.65, "bare_electron_affinity_eV": 2.48}, "film": {"formula": "Ag3AsS4", "space_group": "Pmn2_1", "lattice_lengths_A": [7.725, 6.966, 6.558], "face": "(110)", "cells_in_the_ending": 1, "outer_planes_before_relaxing": "AgS, AgS at 0.4 Å, Ag at 0.9 Å, S at 1.4 Å", "on_the_relaxed_bare_face": "each element's outermost atom lies at a depth of 0.0 Å for S, 0.7 Å for Ag and 1.6 Å for As", "note": "The lattice lengths are the unstrained crystal's, and the bare levels the strained film's.", "hse06_gap_eV": 1.59, "r2scan_rvv10_gap_without_spin_orbit_coupling_eV": 0.87, "spin_orbit_coupling_included": true, "bare_ionisation_energy_eV": 6.09, "bare_electron_affinity_eV": 4.5}, "fit": "1 cell of Ag₃AsS₄(110) on 2 of ScAlCO(01-12), with [001] along [2-1-10], in 66.6 Å² and 208 atoms; the film is strained by −0.3% and −2.0% in the plane and +1.4% along its normal", "values": {"valence_offset_eV": -1.01, "conduction_offset_eV": -0.59, "work_of_separation_J_per_m2": 1.38, "shortest_distance_across_A": 1.83, "interface_dipole_eV": 1.43, "alignment": "staggered (type II), with the lower conduction edge in Ag₃AsS₄ and the higher valence edge in ScAlCO"}, "standard_errors": {"valence_offset_eV": 0.2, "conduction_offset_eV": 0.2, "interface_dipole_eV": 0.2}, "definitions": {"valence_offset_eV": "The film's valence edge less the substrate's.", "conduction_offset_eV": "The film's conduction edge less the substrate's.", "work_of_separation_J_per_m2": "The energy to part the interface into two relaxed slabs, with the film still strained.", "shortest_distance_across_A": "The shortest distance between an atom of the substrate and one of the film.", "interface_dipole_eV": "How far joining raises the film's levels against the substrate's, from where a common vacuum level puts them.", "standard_errors": "Rough allowances for tied endings, a field in a slab, charge in r²SCAN's bands or a semimetal's gap on the k-mesh. They aren't statistical, and leave out the method's own error."}, "search": ["the learned potential PET-MAD, with D3's dispersion, relaxed 32 placings, and has a work of separation of 1.46 J/m² for this one", "ScAlCO ends, before relaxing and in one cell of its face, in Al, O at 0.3 Å, C at 0.8 Å, Sc₂ at 1.5 Å (the cut goes through a plane of Al₂O, and leaves it partly filled, with Al)", "Ag₃AsS₄ ends, before relaxing and in one cell of its face, in AgS, AgS at 0.4 Å, Ag at 0.9 Å, S at 1.4 Å"], "other_endings": [], "bonding": "shortest distance across 1.83 Å (S–C, the film's atom first); contacts within 1.17 times their covalent radii and 0.7 Å of both atoms' shortest: S–C 1.5 per nm² at 1.83 Å, Ag–C 3.0 per nm² at 2.19–2.30 Å, S–Al 1.5 per nm² at 2.44 Å, Ag–Al 1.5 per nm² at 2.91 Å, Ag–Sc 1.5 per nm² at 2.95 Å, S–Sc 1.5 per nm² at 2.97 Å", "structure": {"cell_A": [[6.537, 0.0, 0.0], [0.0, 10.192, 0.0], [0.0, 0.0, 61.44]], "symbols": "Al O C Sc Sc C O Al Al O C Sc Sc C O Al Al O C Sc Sc C O Al Al O C Sc Sc C O Al Al O C Sc Sc C O Al Al O C Sc Sc C O Al Al O C Sc Sc C O Al Al O C Sc Sc C O Al Al O C Sc Sc C O Al Al O C Sc Sc C O Al Al O C Sc Sc C O Al Al O C Sc Sc C O Al Al O C Sc Sc C O Al Al O C Sc Sc C O Al Al O C Sc Sc C O Al Al O C Sc Sc C O Al Ag S S Ag Ag S S As As S S Ag Ag S S Ag Ag S S Ag Ag S S As As S S Ag Ag S S Ag Ag S S Ag Ag S S As As S S Ag Ag S S Ag Ag S S Ag Ag S S As As S S Ag Ag S S Ag Ag S S Ag Ag S S As As S S Ag Ag S S Ag", "substrate_atoms": 128, "positions_from_the_learned_potential_A": [[0.0, 9.09, 6.73], [6.54, 7.31, 6.82], [1.63, 9.97, 7.18], [1.63, 6.6, 7.87], [6.54, 1.52, 7.86], [1.63, 2.94, 8.51], [0.0, 5.7, 8.95], [1.63, 9.67, 9.21], [6.54, 3.89, 9.25], [1.63, 7.84, 9.52], [0.0, 0.34, 9.95], [6.54, 6.98, 10.64], [1.63, 1.98, 10.63], [0.0, 3.58, 11.28], [1.63, 6.24, 11.75], [0.0, 10.18, 11.95], [1.63, 4.44, 12.07], [0.0, 8.38, 12.29], [1.63, 0.86, 12.74], [1.63, 7.57, 13.4], [0.0, 2.48, 13.4], [1.63, 4.09, 14.06], [0.0, 6.76, 14.51], [1.63, 0.51, 14.73], [0.0, 4.96, 14.85], [1.63, 8.9, 15.07], [0.0, 1.39, 15.52], [0.0, 8.1, 16.18], [1.63, 3.0, 16.18], [0.0, 4.61, 16.84], [1.63, 7.29, 17.29], [0.0, 1.04, 17.51], [1.63, 5.49, 17.63], [0.0, 9.43, 17.85], [1.63, 1.91, 18.31], [1.63, 8.62, 18.96], [0.0, 3.52, 18.96], [1.63, 5.14, 19.62], [0.0, 7.81, 20.08], [1.63, 1.56, 20.29], [3.27, 6.01, 20.41], [1.63, 9.95, 20.63], [0.0, 2.44, 21.09], [0.0, 9.14, 21.74], [1.63, 4.05, 21.74], [3.27, 5.66, 22.4], [1.63, 8.34, 22.86], [0.0, 2.09, 23.06], [1.63, 6.53, 23.2], [3.27, 0.29, 23.39], [1.64, 2.98, 23.82], [1.63, 9.67, 24.54], [6.53, 4.56, 24.54], [1.63, 6.15, 25.2], [0.0, 8.85, 25.65], [1.69, 2.6, 25.76], [3.26, 7.06, 25.94], [1.65, 0.85, 26.1], [6.54, 3.48, 26.51], [0.01, 0.18, 27.31], [1.68, 5.05, 27.3], [3.2, 6.79, 27.91], [1.57, 9.37, 28.1], [1.57, 7.66, 28.62], [3.27, 9.09, 6.73], [3.27, 7.31, 6.82], [4.9, 9.97, 7.18], [4.9, 6.6, 7.87], [3.27, 1.52, 7.86], [4.9, 2.94, 8.51], [3.27, 5.7, 8.95], [4.9, 9.67, 9.21], [3.27, 3.89, 9.25], [4.9, 7.84, 9.52], [3.27, 0.34, 9.95], [3.27, 6.98, 10.64], [4.9, 1.98, 10.63], [3.27, 3.58, 11.28], [4.9, 6.24, 11.75], [3.27, 10.18, 11.95], [4.9, 4.44, 12.07], [3.27, 8.38, 12.29], [4.9, 0.86, 12.74], [4.9, 7.57, 13.4], [3.27, 2.48, 13.4], [4.9, 4.09, 14.06], [3.27, 6.76, 14.51], [4.9, 0.51, 14.73], [3.27, 4.96, 14.85], [4.9, 8.9, 15.07], [3.27, 1.39, 15.52], [3.27, 8.1, 16.18], [4.9, 3.0, 16.18], [3.27, 4.61, 16.84], [4.9, 7.29, 17.29], [3.27, 1.04, 17.51], [4.9, 5.49, 17.63], [3.27, 9.43, 17.85], [4.9, 1.91, 18.31], [4.9, 8.62, 18.96], [3.27, 3.52, 18.96], [4.9, 5.14, 19.62], [3.27, 7.81, 20.08], [4.9, 1.56, 20.29], [6.54, 6.01, 20.41], [4.9, 9.95, 20.63], [3.27, 2.44, 21.09], [3.27, 9.14, 21.74], [4.9, 4.05, 21.74], [6.54, 5.66, 22.4], [4.9, 8.34, 22.86], [3.27, 2.08, 23.05], [4.91, 6.53, 23.2], [0.0, 0.29, 23.4], [4.9, 2.97, 23.82], [4.91, 9.67, 24.53], [3.28, 4.59, 24.5], [4.9, 6.16, 25.2], [3.28, 8.87, 25.6], [4.84, 2.6, 25.76], [6.53, 7.03, 25.95], [4.9, 0.84, 26.12], [3.27, 3.51, 26.63], [3.28, 10.11, 27.35], [4.86, 4.95, 27.41], [6.52, 6.61, 27.96], [5.01, 9.33, 28.17], [4.88, 7.59, 28.42], [1.73, 5.28, 54.04], [3.98, 5.99, 54.71], [0.48, 3.15, 54.08], [4.69, 3.91, 53.59], [1.77, 9.27, 52.62], [4.01, 9.26, 53.58], [0.35, 7.3, 53.29], [4.7, 7.26, 53.09], [1.18, 2.69, 52.07], [3.36, 2.56, 52.03], [0.33, 0.73, 51.57], [4.34, 0.26, 51.45], [1.5, 6.45, 51.17], [4.0, 6.67, 51.05], [0.47, 4.18, 50.62], [4.45, 4.21, 50.41], [1.07, 10.02, 49.37], [3.65, 0.13, 49.09], [0.64, 7.55, 48.96], [4.76, 8.12, 48.98], [1.48, 3.47, 48.47], [3.92, 3.48, 47.99], [0.23, 1.39, 47.57], [4.59, 1.42, 47.59], [1.33, 7.03, 46.94], [3.51, 7.07, 46.96], [0.66, 4.97, 46.55], [4.75, 4.99, 46.07], [1.49, 0.34, 45.55], [3.91, 0.9, 45.57], [0.38, 8.32, 45.45], [4.34, 8.63, 45.15], [1.07, 4.4, 44.12], [3.65, 4.71, 43.84], [0.64, 1.93, 43.72], [4.76, 2.49, 43.73], [1.48, 8.05, 43.23], [3.92, 8.05, 42.74], [0.23, 5.96, 42.33], [4.59, 6.0, 42.35], [1.33, 1.4, 41.7], [3.51, 1.45, 41.71], [0.66, 9.54, 41.3], [4.75, 9.56, 40.83], [1.49, 4.92, 40.3], [3.91, 5.47, 40.32], [0.38, 2.7, 40.21], [4.34, 3.01, 39.91], [1.07, 8.97, 38.88], [3.65, 9.28, 38.6], [0.64, 6.5, 38.47], [4.76, 7.07, 38.49], [1.48, 2.42, 37.98], [3.92, 2.43, 37.49], [0.23, 0.34, 37.08], [4.59, 0.38, 37.1], [1.33, 5.98, 36.45], [3.51, 6.02, 36.47], [0.66, 3.92, 36.05], [4.75, 3.94, 35.58], [1.49, 9.49, 35.06], [3.91, 10.04, 35.08], [0.38, 7.27, 34.96], [4.4, 7.66, 34.85], [1.19, 2.99, 33.8], [3.7, 3.3, 33.42], [0.66, 0.67, 33.0], [4.71, 1.04, 32.69], [1.39, 6.64, 32.76], [3.89, 6.87, 32.53], [0.13, 4.52, 31.97], [4.47, 4.77, 32.0], [1.1, 0.4, 30.82], [3.38, 0.64, 30.44], [0.84, 8.31, 30.82], [4.78, 8.73, 31.09], [0.13, 5.46, 29.79], [3.6, 4.73, 29.99], [0.05, 2.89, 28.23], [3.35, 2.53, 28.69]], "relaxed_positions_A": [[0.0, 9.09, 6.73], [6.54, 7.31, 6.82], [1.63, 9.97, 7.18], [1.63, 6.6, 7.87], [6.54, 1.52, 7.86], [1.63, 2.94, 8.51], [0.0, 5.7, 8.95], [1.63, 9.67, 9.21], [6.54, 3.89, 9.25], [1.63, 7.84, 9.52], [0.0, 0.34, 9.95], [6.54, 6.98, 10.64], [1.63, 1.98, 10.63], [0.0, 3.58, 11.28], [1.63, 6.24, 11.75], [0.0, 10.18, 11.95], [1.63, 4.44, 12.07], [0.0, 8.38, 12.29], [1.63, 0.86, 12.74], [1.63, 7.57, 13.4], [0.0, 2.48, 13.4], [1.63, 4.09, 14.06], [0.0, 6.76, 14.51], [1.63, 0.51, 14.73], [0.0, 4.96, 14.85], [1.63, 8.9, 15.07], [0.0, 1.39, 15.52], [0.0, 8.1, 16.18], [1.63, 3.0, 16.18], [0.0, 4.61, 16.84], [1.63, 7.29, 17.29], [0.0, 1.04, 17.51], [1.63, 5.49, 17.63], [0.0, 9.43, 17.85], [1.63, 1.91, 18.31], [1.63, 8.62, 18.96], [0.0, 3.52, 18.96], [1.63, 5.14, 19.62], [0.0, 7.81, 20.08], [1.63, 1.56, 20.29], [3.27, 6.01, 20.41], [1.63, 9.95, 20.63], [0.0, 2.44, 21.09], [0.0, 9.14, 21.74], [1.63, 4.05, 21.74], [3.27, 5.66, 22.4], [1.63, 8.34, 22.86], [0.0, 2.08, 23.06], [1.62, 6.53, 23.19], [3.27, 0.29, 23.39], [1.64, 2.99, 23.83], [1.63, 9.67, 24.53], [6.53, 4.55, 24.54], [1.63, 6.14, 25.2], [0.0, 8.85, 25.64], [1.7, 2.6, 25.78], [3.27, 7.07, 25.95], [1.66, 0.84, 26.1], [6.54, 3.47, 26.54], [0.01, 0.17, 27.32], [1.67, 5.06, 27.29], [3.21, 6.79, 27.93], [1.57, 9.38, 28.12], [1.57, 7.67, 28.63], [3.27, 9.09, 6.73], [3.27, 7.31, 6.82], [4.9, 9.97, 7.18], [4.9, 6.6, 7.87], [3.27, 1.52, 7.86], [4.9, 2.94, 8.51], [3.27, 5.7, 8.95], [4.9, 9.67, 9.21], [3.27, 3.89, 9.25], [4.9, 7.84, 9.52], [3.27, 0.34, 9.95], [3.27, 6.98, 10.64], [4.9, 1.98, 10.63], [3.27, 3.58, 11.28], [4.9, 6.24, 11.75], [3.27, 10.18, 11.95], [4.9, 4.44, 12.07], [3.27, 8.38, 12.29], [4.9, 0.86, 12.74], [4.9, 7.57, 13.4], [3.27, 2.48, 13.4], [4.9, 4.09, 14.06], [3.27, 6.76, 14.51], [4.9, 0.51, 14.73], [3.27, 4.96, 14.85], [4.9, 8.9, 15.07], [3.27, 1.39, 15.52], [3.27, 8.1, 16.18], [4.9, 3.0, 16.18], [3.27, 4.61, 16.84], [4.9, 7.29, 17.29], [3.27, 1.04, 17.51], [4.9, 5.49, 17.63], [3.27, 9.43, 17.85], [4.9, 1.91, 18.31], [4.9, 8.62, 18.96], [3.27, 3.52, 18.96], [4.9, 5.14, 19.62], [3.27, 7.81, 20.08], [4.9, 1.56, 20.29], [6.54, 6.01, 20.41], [4.9, 9.95, 20.63], [3.27, 2.44, 21.09], [3.27, 9.14, 21.74], [4.9, 4.05, 21.74], [6.54, 5.66, 22.4], [4.9, 8.34, 22.86], [3.27, 2.08, 23.05], [4.91, 6.54, 23.2], [-0.0, 0.29, 23.4], [4.89, 2.99, 23.83], [4.91, 9.66, 24.53], [3.28, 4.6, 24.49], [4.9, 6.16, 25.2], [3.27, 8.86, 25.58], [4.84, 2.59, 25.78], [6.53, 7.04, 25.96], [4.88, 0.83, 26.11], [3.27, 3.5, 26.66], [3.27, 10.1, 27.33], [4.87, 4.94, 27.41], [6.52, 6.62, 27.98], [5.0, 9.35, 28.17], [4.88, 7.61, 28.44], [1.77, 5.29, 54.09], [4.02, 6.0, 54.76], [0.52, 3.16, 54.13], [4.73, 3.92, 53.65], [1.81, 9.29, 52.68], [4.05, 9.27, 53.64], [0.39, 7.31, 53.34], [4.73, 7.27, 53.14], [1.22, 2.71, 52.12], [3.4, 2.58, 52.08], [0.36, 0.74, 51.62], [4.38, 0.27, 51.5], [1.54, 6.47, 51.23], [4.04, 6.69, 51.1], [0.51, 4.19, 50.67], [4.49, 4.22, 50.47], [1.11, 10.03, 49.42], [3.69, 0.15, 49.14], [0.67, 7.57, 49.01], [4.8, 8.13, 49.03], [1.52, 3.49, 48.53], [3.96, 3.5, 48.04], [0.27, 1.4, 47.63], [4.63, 1.44, 47.65], [1.36, 7.04, 46.99], [3.55, 7.08, 47.01], [0.7, 4.98, 46.6], [4.79, 5.0, 46.12], [1.53, 0.36, 45.6], [3.95, 0.91, 45.62], [0.42, 8.34, 45.5], [4.38, 8.64, 45.2], [1.11, 4.41, 44.18], [3.69, 4.72, 43.9], [0.67, 1.95, 43.77], [4.8, 2.51, 43.79], [1.52, 8.06, 43.28], [3.96, 8.07, 42.79], [0.27, 5.98, 42.38], [4.63, 6.01, 42.4], [1.36, 1.42, 41.75], [3.55, 1.46, 41.77], [0.7, 9.55, 41.35], [4.79, 9.57, 40.88], [1.53, 4.93, 40.35], [3.95, 5.49, 40.37], [0.42, 2.72, 40.26], [4.38, 3.02, 39.96], [1.11, 8.98, 38.93], [3.69, 9.29, 38.65], [0.67, 6.52, 38.52], [4.8, 7.08, 38.54], [1.52, 2.44, 38.03], [3.96, 2.45, 37.55], [0.27, 0.36, 37.13], [4.63, 0.39, 37.15], [1.36, 5.99, 36.5], [3.55, 6.03, 36.52], [0.7, 3.93, 36.11], [4.79, 3.95, 35.63], [1.53, 9.5, 35.11], [3.95, 10.06, 35.13], [0.42, 7.29, 35.01], [4.44, 7.66, 34.87], [1.22, 3.03, 33.82], [3.73, 3.3, 33.49], [0.67, 0.69, 33.07], [4.74, 1.04, 32.71], [1.34, 6.68, 32.75], [3.86, 6.86, 32.58], [0.12, 4.53, 32.02], [4.46, 4.77, 32.05], [1.13, 0.43, 30.88], [3.39, 0.61, 30.53], [0.8, 8.34, 30.84], [4.79, 8.71, 31.13], [0.16, 5.42, 29.8], [3.59, 4.68, 30.07], [0.03, 2.83, 28.26], [3.36, 2.5, 28.73]], "largest_force_eV_per_A": 0.039}, "notes_on_the_results": {"warnings": ["ScAlCO's bare levels, and so the dipole, are those of its partly filled plane, and may be far from a real surface's. So may the line-up, where the crystals hardly bond.", "In r²SCAN's narrower gaps the two crystals' bands overlap, so charge that passes between them may make the offsets too small.", "The joined cell has rearranged, moving an atom of Ag in Ag₃AsS₄ by 2.1 Å, and another search could end elsewhere.", "The crystals have begun to react or mix, and the values include that. These atoms have lost at least half of their shortest bonds to their own crystal, and are bonded to the other: 1 S of Ag₃AsS₄ (from Ag to C)."]}, "run_times": ["structure search with the learned potential PET-MAD and D3 (208 atoms): 693 s on 16 vCPUs (AMD EPYC).", "r²SCAN+rVV10 potentials and edges of a bulk crystal in our DFT code, 2 runs (8 to 16 atoms): 5 to 13 s each on 16 vCPUs (AMD EPYC).", "HSE06 band edges of a bulk crystal in our DFT code, 2 runs (8 to 16 atoms): 6 to 12 s each on 16 vCPUs (AMD EPYC, Intel Xeon).", "r²SCAN+rVV10 relaxation of a slab in our DFT code, 3 runs (80 to 208 atoms): 93 to 1,047 s each on 16 vCPUs (AMD EPYC).", "r²SCAN+rVV10 single point of a slab in our DFT code, 3 runs (80 to 208 atoms): 42 to 359 s each on 16 vCPUs (AMD EPYC)."]}